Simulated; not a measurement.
{"material": "P31c Si₃N₄(10-10) on Fd-3m Si(110)", "family": "junctions of semiconductors and insulators", "design": {"substrate": "Si", "film": "Si3N4 P31c", "fit": 1}, "method": "One abrupt interface between two stoichiometric slabs in vacuum, at 0 K, with the film strained to the substrate. Indices are on the axes of each space group's standard setting. Each crystal was relaxed beforehand in r²SCAN+rVV10 in VASP. The learned potential PET-MAD ranked its faces and endings, and with D3 chose the arrangement, and but for magnetic metals and some other magnets set the film's thinning and inner displacements and each slab's far face, which DFT holds as they are. r²SCAN+rVV10 in our DFT code (PAW, 480 eV, dipole correction) relaxed up to 6 Å on each side of the interface, and the same atoms of each slab alone, for up to three pairs of endings. The values are those of the pair with the highest work of separation less the cost of its two cuts, which is the potential's less what the bare slabs gain in DFT. Band edges are those of the unstrained bulk crystals in HSE06, plus any spin–orbit shift from r²SCAN in VASP, lined up by the atoms' potentials in each slab's middle, and followed to the interface along any field there.", "check_against_measurements": {"summary": "The valence offsets were compared with published measurements on 103 pairs, whatever face was measured, and the conduction offsets on 40, many of them derived from measured gaps. They were 0.91 and 0.93 eV off (root mean square). Half of the valence offsets were within 0.38 eV, but 19 missed by over 1 eV, and the worst by 3.9 eV. Sorted afterwards, those with a face that is said to be made neutral by a partly filled plane, or with a warning of a field, did no better than predicting no change, and those with a gap of over 6 eV were about 1.2 eV off. The work and the dipole are unchecked. About a fifth of the library was added after this comparison: most of its magnets, ordered alloys and semimetals, every crystal of over 24 atoms, and those with Pr, Nd or a noble gas.", "properties": {"valence offset": {"bar": "missed, with a mean error in a change of 0.92 eV, against a bar of 0.35 and 1.76 for predicting no change", "least_change_taken_as_resolved": "0.95 eV"}, "conduction offset": {"bar": "missed, with a mean error in a change of 0.70 eV, against a bar of 0.35 and 1.42 for predicting no change", "least_change_taken_as_resolved": "0.95 eV"}}}, "known_limit": "Our DFT code often warns that a k-mesh, which is shifted off Γ, lacks the crystal's symmetry. For 107 bulk crystals with that warning, the HSE06 gaps were within 0.1 eV of VASP's. Its effect on the slabs is untested.", "warnings": ["Only those faces of Si₃N₄ that have small cells were tried, so it may have one of lower energy.", "Nothing tests how far the two crystals would react in time, or whether this interface could be grown. Other faces, endings or oxygen contents can give very different values."], "caution": "Some of these results are doubtful; see the notes after them.", "substrate": {"formula": "Si", "space_group": "Fd-3m", "lattice_lengths_A": [5.431, 5.431, 5.431], "face": "(110)", "cells_in_the_ending": 1, "outer_planes_before_relaxing": "Si₂, Si₂ at 1.9 Å", "hse06_gap_eV": 1.12, "r2scan_rvv10_gap_without_spin_orbit_coupling_eV": 0.72, "spin_orbit_coupling_included": false, "bare_ionisation_energy_eV": 5.53, "bare_electron_affinity_eV": 4.41}, "film": {"formula": "Si3N4", "space_group": "P31c", "lattice_lengths_A": [7.744, 7.744, 5.614], "face": "(10-10)", "cells_in_the_ending": 1, "outer_planes_before_relaxing": "Si, SiN at 0.7 Å, N₄ at 1.2 Å, Si at 1.7 Å (the cut goes through a plane of Si₂, and leaves it partly filled, with Si)", "on_the_relaxed_bare_face": "each element's outermost atom lies at a depth of 0.0 Å for Si and 0.2 Å for N", "note": "The lattice lengths are the unstrained crystal's, and the bare levels the strained film's.", "hse06_gap_eV": 6.14, "r2scan_rvv10_gap_without_spin_orbit_coupling_eV": 5.31, "spin_orbit_coupling_included": false, "bare_ionisation_energy_eV": 6.44, "bare_electron_affinity_eV": 0.3}, "fit": "1 cell of Si₃N₄(10-10) on 2 of Si(110), with [0001] along [001], in 41.7 Å² and 136 atoms; the film is strained by −0.8% and −3.2% in the plane and +1.3% along its normal", "values": {"valence_offset_eV": -2.17, "conduction_offset_eV": 2.86, "work_of_separation_J_per_m2": 3.09, "shortest_distance_across_A": 1.7, "interface_dipole_eV": -1.25, "alignment": "straddling (type I), with the lower conduction edge in Si and the higher valence edge in Si"}, "standard_errors": {"work_of_separation_J_per_m2": 0.07, "valence_offset_eV": 0.26, "conduction_offset_eV": 0.26, "interface_dipole_eV": 1.21, "shortest_distance_across_A": 0.03}, "definitions": {"valence_offset_eV": "The film's valence edge less the substrate's.", "conduction_offset_eV": "The film's conduction edge less the substrate's.", "work_of_separation_J_per_m2": "The energy to part the interface into two relaxed slabs, with the film still strained.", "shortest_distance_across_A": "The shortest distance between an atom of the substrate and one of the film.", "interface_dipole_eV": "How far joining raises the film's levels against the substrate's, from where a common vacuum level puts them.", "standard_errors": "Rough allowances for tied endings, a field in a slab, charge in r²SCAN's bands or a semimetal's gap on the k-mesh. They aren't statistical, and leave out the method's own error."}, "search": ["the learned potential PET-MAD, with D3's dispersion, relaxed 32 placings of 2 pairs of endings, and has a work of separation of 3.10 J/m² for this one", "Si ends, before relaxing and in one cell of its face, in Si₂, Si₂ at 1.9 Å", "Si₃N₄ ends, before relaxing and in one cell of its face, in Si, SiN at 0.7 Å, N₄ at 1.2 Å, Si at 1.7 Å (the cut goes through a plane of Si₂, and leaves it partly filled, with Si)", "the far face of Si, away from the interface, is capped with hydrogen, which the count of atoms includes"], "other_endings": ["in the same DFT with Si₃N₄ ending in N₂, Si₂N at 0.5 Å, Si at 1.1 Å, Si at 1.7 Å (the cut goes through a plane of N₄, and leaves it partly filled, with N₂), which ranks 0.04 J/m² behind: valence offset −1.65 eV, conduction offset +3.37 eV, dipole +1.17 eV and work of separation 2.95 J/m², with a bare ionisation energy of 8.35 eV for Si₃N₄ and N–Si nearest across (its joined cell's furthest atom, of Si, moved 0.88 Å; less sure, for states deep in a bare slab's gap and a rearranged bare slab)", "another pair of endings ties with the first, in this ranking or in the potential's alone, so its values could have come first"], "bonding": "shortest distance across 1.70 Å (N–Si, the film's atom first); contacts within 1.17 times their covalent radii and 0.7 Å of both atoms' shortest: N–Si 4.8 per nm² at 1.70–1.72 Å, Si–Si 4.8 per nm² at 2.34–2.39 Å", "structure": {"cell_A": [[0.0, 5.431, 0.0], [-7.681, 0.0, 0.0], [0.0, 0.0, 57.6]], "symbols": "Si Si Si Si Si Si Si Si Si Si Si Si Si Si Si Si Si Si Si Si Si Si Si Si H H Si Si Si Si Si Si Si Si Si Si Si Si Si Si Si Si Si Si Si Si Si Si Si Si H H Si Si N N N N N Si Si Si Si N N N N N N Si Si Si Si N N N N N Si Si Si Si N N N N N Si Si Si Si N N N N N N Si Si Si Si N N N N N Si Si Si Si N N N N N Si Si Si Si N N N N N N Si Si Si Si N N N N N Si Si", "substrate_atoms": 52, "positions_from_the_learned_potential_A": [[-3.83, 1.35, 8.17], [-1.91, 0.02, 8.17], [-1.91, 4.08, 10.07], [-3.83, 2.72, 10.07], [-3.84, 1.36, 11.98], [-1.92, 0.0, 11.98], [-1.92, 4.07, 13.9], [-3.84, 2.72, 13.9], [-3.84, 1.36, 15.82], [-1.92, 0.0, 15.82], [-1.92, 4.07, 17.74], [-3.84, 2.72, 17.74], [-3.84, 1.36, 19.66], [-1.92, 0.0, 19.66], [-1.92, 4.07, 21.58], [-3.84, 2.72, 21.58], [-3.84, 1.36, 23.5], [-1.92, 0.0, 23.5], [-1.91, 4.07, 25.42], [-3.83, 2.74, 25.37], [-3.72, 1.46, 27.32], [-2.06, 5.19, 27.5], [-7.64, 3.09, 28.9], [-3.32, 3.27, 28.82], [-3.83, 2.22, 6.95], [-1.91, 4.58, 6.95], [-7.67, 1.35, 8.17], [-5.75, 0.02, 8.17], [-5.75, 4.08, 10.07], [-7.67, 2.72, 10.07], [-7.68, 1.36, 11.98], [-5.76, 0.0, 11.98], [-5.76, 4.07, 13.9], [0.0, 2.72, 13.9], [0.0, 1.36, 15.82], [-5.76, 0.0, 15.82], [-5.76, 4.07, 17.74], [0.0, 2.72, 17.74], [0.0, 1.36, 19.66], [-5.76, 0.0, 19.66], [-5.76, 4.07, 21.58], [-7.68, 2.72, 21.58], [-7.68, 1.36, 23.5], [-5.76, 0.0, 23.5], [-5.77, 4.09, 25.45], [-0.03, 2.67, 25.45], [-0.11, 1.28, 27.41], [-5.72, 0.17, 27.3], [-5.49, 4.15, 29.06], [-0.33, 2.49, 31.01], [-7.67, 2.22, 6.95], [-5.75, 4.58, 6.95], [-4.87, 2.63, 50.65], [-3.24, 5.22, 49.96], [-4.55, 4.26, 50.47], [-3.93, 1.41, 50.11], [-1.76, 4.71, 50.29], [-6.46, 2.77, 50.09], [-7.01, 0.12, 49.74], [-5.99, 4.33, 49.46], [-6.9, 1.59, 48.93], [-4.01, 1.54, 48.3], [-0.91, 5.23, 48.98], [-0.76, 1.45, 48.25], [-3.25, 0.06, 48.14], [-5.58, 4.26, 47.78], [-5.62, 1.59, 47.77], [-3.15, 2.86, 47.74], [-0.64, 4.11, 47.62], [-1.5, 2.64, 47.29], [-3.97, 4.27, 47.22], [-6.89, 4.29, 46.69], [-5.89, 1.58, 46.09], [-6.79, 2.94, 45.64], [-6.81, 0.21, 45.66], [-1.71, 2.35, 45.57], [-3.88, 4.2, 45.51], [-4.42, 1.47, 45.19], [-3.26, 2.7, 44.9], [-0.38, 2.7, 44.53], [-4.22, 5.41, 44.34], [-7.1, 5.41, 43.98], [-0.58, 4.19, 43.69], [-0.04, 1.48, 43.37], [-5.55, 5.07, 43.31], [-2.94, 2.94, 43.22], [-2.95, 0.23, 43.19], [-2.02, 4.31, 42.75], [-3.04, 1.6, 42.17], [-0.12, 1.6, 41.65], [-5.36, 5.39, 41.63], [-4.55, 1.46, 41.36], [-6.97, 0.22, 41.08], [-1.73, 4.32, 41.04], [-1.73, 1.6, 41.04], [-6.97, 2.93, 41.01], [-4.55, 4.18, 40.73], [-5.36, 2.68, 40.46], [-0.12, 4.32, 40.43], [-3.04, 4.31, 39.92], [-2.02, 1.59, 39.33], [-2.95, 2.94, 38.9], [-2.94, 0.22, 38.87], [-5.55, 2.35, 38.77], [-0.04, 4.2, 38.71], [-0.58, 1.47, 38.4], [-7.1, 2.7, 38.11], [-4.22, 2.7, 37.74], [-0.38, 5.41, 37.55], [-3.26, 5.41, 37.18], [-4.42, 4.19, 36.89], [-3.87, 1.48, 36.58], [-1.71, 5.08, 36.5], [-6.8, 2.94, 36.42], [-6.8, 0.24, 36.39], [-5.86, 4.31, 35.97], [-6.87, 1.61, 35.37], [-3.93, 1.59, 34.87], [-1.51, 5.42, 34.82], [-0.68, 1.47, 34.5], [-3.13, 0.21, 34.26], [-5.57, 4.3, 34.28], [-5.54, 1.62, 34.27], [-3.1, 2.93, 34.24], [-0.72, 4.22, 33.88], [-1.51, 2.7, 33.63], [-3.96, 4.28, 33.67], [-6.87, 4.33, 33.14], [-5.81, 1.61, 32.58], [-6.85, 2.89, 32.2], [-6.5, 0.14, 32.03], [-1.77, 2.41, 31.9], [-4.01, 4.13, 31.95], [-4.47, 1.45, 31.48], [-3.34, 2.71, 31.16], [-5.02, 5.24, 31.08]], "relaxed_positions_A": [[-3.83, 1.35, 8.17], [-1.91, 0.02, 8.17], [-1.91, 4.08, 10.07], [-3.83, 2.72, 10.07], [-3.84, 1.36, 11.98], [-1.92, 0.0, 11.98], [-1.92, 4.07, 13.9], [-3.84, 2.72, 13.9], [-3.84, 1.36, 15.82], [-1.92, 0.0, 15.82], [-1.92, 4.07, 17.74], [-3.84, 2.72, 17.74], [-3.84, 1.36, 19.66], [-1.92, 0.0, 19.66], [-1.92, 4.07, 21.58], [-3.84, 2.72, 21.58], [-3.84, 1.36, 23.5], [-1.92, 0.0, 23.5], [-1.91, 4.08, 25.43], [-3.81, 2.73, 25.38], [-3.69, 1.44, 27.34], [-2.03, 5.17, 27.54], [-7.67, 3.17, 28.88], [-3.3, 3.28, 28.81], [-3.83, 2.22, 6.95], [-1.91, 4.58, 6.95], [-7.67, 1.35, 8.17], [-5.75, 0.02, 8.17], [-5.75, 4.08, 10.07], [-7.67, 2.72, 10.07], [-7.68, 1.36, 11.98], [-5.76, 0.0, 11.98], [-5.76, 4.07, 13.9], [0.0, 2.72, 13.9], [0.0, 1.36, 15.82], [-5.76, 0.0, 15.82], [-5.76, 4.07, 17.74], [0.0, 2.72, 17.74], [0.0, 1.36, 19.66], [-5.76, 0.0, 19.66], [-5.76, 4.07, 21.58], [-7.68, 2.72, 21.58], [-7.68, 1.36, 23.5], [-5.76, 0.0, 23.5], [-5.76, 4.1, 25.46], [-0.03, 2.67, 25.45], [-0.1, 1.31, 27.42], [-5.71, 0.2, 27.3], [-5.48, 4.15, 29.05], [-0.33, 2.51, 30.99], [-7.67, 2.22, 6.95], [-5.75, 4.58, 6.95], [-4.88, 2.64, 50.65], [-3.24, 5.23, 49.96], [-4.55, 4.27, 50.48], [-3.93, 1.42, 50.11], [-1.76, 4.72, 50.3], [-6.47, 2.78, 50.1], [-7.02, 0.13, 49.75], [-5.99, 4.34, 49.47], [-6.9, 1.6, 48.94], [-4.01, 1.55, 48.31], [-0.91, 5.24, 48.98], [-0.77, 1.46, 48.26], [-3.26, 0.07, 48.15], [-5.59, 4.27, 47.79], [-5.62, 1.6, 47.77], [-3.16, 2.87, 47.75], [-0.65, 4.12, 47.63], [-1.51, 2.65, 47.3], [-3.97, 4.28, 47.23], [-6.9, 4.3, 46.7], [-5.89, 1.59, 46.09], [-6.79, 2.95, 45.65], [-6.81, 0.22, 45.66], [-1.72, 2.36, 45.57], [-3.88, 4.21, 45.51], [-4.42, 1.48, 45.2], [-3.27, 2.71, 44.91], [-0.38, 2.7, 44.54], [-4.22, 5.42, 44.35], [-7.11, 5.42, 43.98], [-0.58, 4.2, 43.69], [-0.04, 1.49, 43.38], [-5.56, 5.08, 43.32], [-2.94, 2.95, 43.22], [-2.96, 0.24, 43.2], [-2.02, 4.32, 42.76], [-3.04, 1.61, 42.17], [-0.12, 1.61, 41.66], [-5.36, 5.4, 41.63], [-4.55, 1.47, 41.36], [-6.97, 0.22, 41.08], [-1.74, 4.32, 41.05], [-1.74, 1.61, 41.05], [-6.97, 2.94, 41.01], [-4.55, 4.19, 40.74], [-5.36, 2.69, 40.46], [-0.12, 4.33, 40.44], [-3.04, 4.32, 39.92], [-2.02, 1.6, 39.34], [-2.96, 2.95, 38.9], [-2.94, 0.23, 38.88], [-5.56, 2.36, 38.78], [-0.04, 4.21, 38.72], [-0.58, 1.48, 38.4], [-7.11, 2.71, 38.12], [-4.22, 2.7, 37.75], [-0.38, 5.42, 37.56], [-3.27, 5.42, 37.19], [-4.42, 4.2, 36.9], [-3.87, 1.49, 36.59], [-1.72, 5.09, 36.51], [-6.8, 2.95, 36.43], [-6.8, 0.25, 36.4], [-5.87, 4.32, 35.97], [-6.87, 1.62, 35.37], [-3.93, 1.6, 34.87], [-1.52, 5.42, 34.82], [-0.69, 1.48, 34.5], [-3.13, 0.22, 34.27], [-5.58, 4.31, 34.28], [-5.54, 1.63, 34.27], [-3.1, 2.94, 34.24], [-0.72, 4.23, 33.88], [-1.51, 2.71, 33.62], [-3.97, 4.29, 33.67], [-6.87, 4.34, 33.13], [-5.81, 1.63, 32.57], [-6.86, 2.9, 32.2], [-6.5, 0.15, 32.03], [-1.77, 2.42, 31.89], [-4.01, 4.14, 31.95], [-4.47, 1.46, 31.47], [-3.34, 2.73, 31.14], [-5.03, 5.26, 31.06]], "largest_force_eV_per_A": 0.035}, "notes_on_the_results": {"warnings": ["Alone, the slab of Si has states deep in its gap, as a face that isn't fully reconstructed does. Its bare levels, the dipole and the work may therefore be far from a real surface's, and so may the line-up where the crystals hardly bond.", "The slab of Si₃N₄ carries a field, by which its levels are put 0.19 eV lower at the interface than in its middle. The values are less sure for that.", "Alone, the slab of Si₃N₄ has states deep in its gap, as a face that isn't fully reconstructed does. Its bare levels, the dipole and the work may therefore be far from a real surface's, and so may the line-up where the crystals hardly bond.", "The joined cell has rearranged, moving an atom of Si in Si by 2.2 Å, and another search could end elsewhere.", "The crystals have begun to react or mix, and the values include that. These atoms have lost at least half of their shortest bonds to their own crystal, and are bonded to the other: 1 Si of Si (from Si to N)."]}, "run_times": ["structure search with the learned potential PET-MAD and D3 (136 atoms): 685 s on 16 vCPUs (AMD EPYC).", "r²SCAN+rVV10 potentials and edges of a bulk crystal in our DFT code, 2 runs (2 to 28 atoms): 5 to 8 s each on 16 vCPUs (AMD EPYC, Intel Xeon).", "HSE06 band edges of a bulk crystal in our DFT code, 2 runs (2 to 28 atoms): 6 to 12 s each on 16 vCPUs (AMD EPYC, Intel Xeon).", "r²SCAN+rVV10 relaxation of a slab in our DFT code, 5 runs (52 to 136 atoms): 46 to 202 s each on 16 vCPUs (AMD EPYC, Intel Xeon).", "r²SCAN+rVV10 single point of a slab in our DFT code, 5 runs (52 to 136 atoms): 15 to 168 s each on 16 vCPUs (AMD EPYC, Intel Xeon)."]}